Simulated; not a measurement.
{"formula": "Cd2GeP4", "space_group": "Pnma", "property": "effective masses", "method": {"name": "r²SCAN without spin–orbit coupling or phonons, as the bare bands' conductivity masses, averaged over each edge's carriers at 300 K", "program": "The DFT code and BoltzTraP2 26.3.1", "known_error": "In our tests against HSE06 with spin–orbit coupling, r²SCAN's mean masses were 8% off for the electrons of 12 semiconductors and 13% off for the holes of nine, which were mostly too light."}, "notes": ["A carrier's mass is the harmonic mean over directions.", "The distance to the next band is the least at one k-point, among the states within 0.1 eV of the edge.", "Coordinates of k are in the reciprocal axes of the conventional cell."], "structure": {"cell": {"a": 7.056, "b": 7.043, "c": 12.35}, "sites": [["Cd", "8d", 0.0914, 0.0185, 0.1331], ["Ge", "4c", 0.418, 0.25, 0.9206], ["P", "4c", 0.0959, 0.25, 0.4168], ["P", "4c", 0.0992, 0.25, 0.9621], ["P", "8d", 0.0433, 0.5151, 0.6708]], "relaxed_in": "r²SCAN", "starting_structure": "a guess, made by putting other elements into another crystal's structure, and relaxing or resizing it with learned potentials"}, "values": {"electron_mass_mₑ": 0.4, "electron_masses_by_direction_mₑ": {"along b": 0.27, "along a": 0.39, "along c": 0.91}, "electron_density_of_states_mass_mₑ": 0.8, "effective_density_of_conduction_states_at_300_K_per_cm3": 1.8e+19, "conduction_bottom_at": "near k = (0.41, 0, 0.03)", "distance_to_the_next_conduction_band_eV": 0.0, "hole_mass_mₑ": 0.66, "hole_masses_by_direction_mₑ": {"along c": 0.52, "along a": 0.53, "along b": 1.4}, "hole_density_of_states_mass_mₑ": 0.84, "effective_density_of_valence_states_at_300_K_per_cm3": 1.9e+19, "valence_top_at": "Γ", "distance_to_the_next_valence_band_eV": 0.13}, "ground_state": {"method": "r²SCAN", "program": "dft", "energy_above_hull_meV_per_atom": 31, "magnetic_order": "none"}, "notes_on_the_results": {"notes": ["The remaining notes are on the crystal's structure and ground state.", "At its size, the gap in r²SCAN is typically 20 to 40% too narrow, by our tests, and can be under half the real one."]}, "run_times": {"this_property": ["r²SCAN single point with band energies, 7 runs (28 atoms, 48 k-points): from 12 s (bands at 1 k-point) to 1.7 min (bands at 320 k-points) on 16 vCPUs (AMD EPYC), summing to 5.7 min.", "BoltzTraP2, band interpolation and Boltzmann transport (28 atoms, 8 bands, 621 irreducible k-points): 13 s on 4 vCPUs (AMD EPYC).", "Together these used 92 vCPU-minutes."]}}